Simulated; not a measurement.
{"formula": "K2BiSi3O9", "space_group": "R3", "property": "Bader charges", "method": {"name": "r²SCAN, with Bader's analysis of the density", "program": "our DFT code", "known_error": "In our tests on over 100 crystals, our DFT code's and VASP's mean charges of an element differed by 0.01 e in the median, and by about 0.3 e at most, in perchlorates, where our DFT code's match a calculation with all the electrons."}, "notes": ["Sites are numbered by element in the order of the structure's list, and are given only where an element's atoms differ by 0.05 e or more.", "A Bader charge is not an oxidation state: in a salt it's usually smaller, and in an alloy it also counts how the atoms share the space.", "Our own script averages the atoms' charges, and gives any maximum of the density on a bond between two like atoms of a non-metal or metalloid to those atoms.", "The values leave out spin–orbit coupling.", "The remaining notes are on the crystal's structure and ground state.", "The gap in r²SCAN is typically 20 to 30% too narrow, by our tests."], "structure": {"cell": {"a": 10.536, "c": 14.801}, "sites": [["K", "3a", 0, 0, 0], ["K", "9b", 0.0159, 0.2234, 0.5121], ["Bi", "3a", 0, 0, 0.2611], ["Bi", "3a", 0, 0, 0.7295], ["Si", "9b", 0.0107, 0.6208, 0.0099], ["Si", "9b", 0.0105, 0.5419, 0.5132], ["O", "9b", 0.0078, 0.6675, 0.4484], ["O", "9b", 0.0421, 0.6057, 0.617], ["O", "9b", 0.0375, 0.1987, 0.8193], ["O", "9b", 0.0776, 0.8925, 0.3457], ["O", "9b", 0.1813, 0.0607, 0.1753], ["O", "9b", 0.1766, 0.7057, 0.3029]], "relaxed_in": "r²SCAN", "starting_structure": "a guess, made by putting other elements into another crystal's structure, and relaxing or resizing it with learned potentials"}, "values": {"mean_charges_e": {"K": 0.89, "Bi": 2.4, "Si": 3.32, "O": -1.57}, "charges_of_unlike_sites_e": {"Bi1": 2.71, "Bi2": 2.08, "O1": -1.7, "O2": -1.7, "O3": -1.57, "O4": -1.45, "O5": -1.44, "O6": -1.57}, "mean_basin_volumes_Å3": {"K": 21.3, "Bi": 14.8, "Si": 2.8, "O": 17.9}}, "ground_state": {"method": "r²SCAN", "program": "our DFT code", "energy_above_hull_meV_per_atom": 0, "magnetic_order": "none"}, "notes_on_the_results": {"notes": ["The basins leave out 4% of the cell, where the density is under 0.001 electrons per bohr³."]}, "run_times": {"this_property": ["Our DFT code, r²SCAN single point with Bader charges (30 atoms, 100 k-points): 32 s on 16 vCPUs (Intel Xeon)."]}}